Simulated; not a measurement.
{"formula": "Ba3Sr2Ti5O15", "space_group": "C2/m", "property": "the gap and the moments in a hybrid functional", "method": {"name": "a hybrid functional, starting from the crystal as relaxed in r²SCAN", "program": "dft", "settings": {"hybrid": "B3LYP"}, "run_in": "B3LYP", "as_run": ["The DFT code calculated the crystal as relaxed in r²SCAN, with no atom moved, in B3LYP, which has 20% exact exchange at every range, with parameters fitted to molecules."], "in_general": "Bands and any moments are made self-consistent in the hybrid from the ground state's magnetic order, with atoms held and without spin–orbit coupling. The less a crystal screens, the more exact exchange it needs. In our tests against 125 nonmagnetic solids' measured gaps, HSE06 was mostly nearer where PBE0 gave under 5 eV, which averaged 0.5 too wide. PBE0 was nearer above. Beyond 6.5 eV both fell short. The DFT code gives the levels and the moments, and our own scripts find the band edges among them.", "caveats": ["The real crystal has Ba and Sr at random. This is an ordered model of it, in a supercell of five formula units, which isn't cubic."]}, "notes": ["The DFT code calculated the crystal as relaxed in r²SCAN, with no atom moved, in B3LYP, which has 20% exact exchange at every range, with parameters fitted to molecules."], "structure": {"cell": {"a": 16.79, "b": 5.602, "c": 6.861, "beta": 105.8}, "sites": [["Ba", "2a", 0, 0, 0], ["Ba", "4i", 0.4002, 0, 0.6016], ["Sr", "4i", 0.1997, 0, 0.8006], ["Ti", "2c", 0, 0, 0.5], ["Ti", "4i", 0.2011, 0, 0.2999], ["Ti", "4i", 0.3978, 0, 0.0995], ["O", "2b", 0, 0.5, 0], ["O", "4f", 0.25, 0.25, 0.5], ["O", "4i", 0.1006, 0, 0.3996], ["O", "4i", 0.2994, 0, 0.1989], ["O", "8j", 0.0523, 0.2475, 0.7002], ["O", "8j", 0.1533, 0.2504, 0.0971]], "relaxed_in": "r²SCAN", "starting_structure": "a guess, made by putting Sr on some of the Ba sites of a supercell of BaTiO3"}, "values": {"band_gap_by_B3LYP_in_eV": 3.58}, "notes_on_the_results": {"notes": ["Band gap (B3LYP): 3.58 eV, indirect, from the zone-boundary point k = (1, 0, −0.5) to Γ. The least direct gap is 3.70 eV, at a point near k = (0.1, 0.06, 0.11). r²SCAN's own gap is 2.20 eV, and its least direct gap is 2.32 eV. Here k is in the reciprocal axes of the conventional cell."]}, "run_times": {"this_calculation": ["B3LYP single point with band energies (25 atoms, 36 k-points, bands at 10 k-points): 45 s on 16 vCPUs (AMD EPYC)."]}}